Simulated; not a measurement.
{"series": "Wet etching by F⁻ with NH₄⁺, with 3 further water molecules: Si–SiH₃, with OH or SiH₃ on the centre", "what_changes": "the number of SiH₃ groups on the centre", "about": "These values are gathered from the members' own records, and the series may have further members that aren't given here. A pair of members is compared in the methods that have both. The methods disagree on it if two put it in opposite orders, each by more than any stated margin, and it's otherwise too close to tell if one is within that margin. Signs are counted likewise. A percentage is null where the mean size is within the margin. Agreement between methods doesn't show that they're right.", "quantities": [{"quantity": "the free-energy barrier at 25 °C, in kJ/mol, as the largest rise from the separate reactants, their complex or an intermediate", "methods_and_checks": ["Each cluster is a free molecule, whose name gives the bond that breaks after a dash, or as atoms 1 and 2 of its SMILES, and one step's rate isn't a film's etch rate. The functionals' values are def2-TZVPD single points by PySCF 2.15.1, in SMD water unless another continuum is named, on B3LYP-D4's structures, which a learned potential proposed, and with B3LYP-D4's vibrations. Any CCSD(T) is Psi4 1.11's DLPNO, with MP2's correction to the basis limit and ωB97M-V's solvation. The separate reactants are the cluster alone, and the etchant with its waters, each at 1 mol/L but for water, which is pure. Every method's barrier is along the path whose top is the lowest found by ωB97M-V, though it may start from a minimum beside that path, and every method's highest free energy is on that same path, which needn't be the lowest by the other methods. These calculations missed their check against measurements. ωB97M-V's barriers are 13 kJ/mol (17%) off on average for molecules in water, and order 49 of 53 clearly different pairs rightly, but its differences are about as far off as the measured ones are large. Against films' etch rates it's 27 kJ/mol (30%) off for Si, Ge and their compounds, and 44 (54%) too low for metals' oxides. It orders only 24 of 35 clear pairs of films rightly, and wrongly makes nitride faster than silica in dilute HF, and Ge slower than Si in H₂O₂.", "The etchant's parts start together, and the cost of bringing them together from a dilute bath is left out."], "members": [{"member": "Si(OH)₃–SiH₃", "note": "Associative. Its zero leaves out the coming together of F⁻ and NH₄⁺ from a dilute bath, whose free energy is −6 kJ/mol by ωB97M-V at 1 mol/L, from three waters round each.", "ωB97M-V": 63.6, "PBE0-D3(BJ)": 66.2, "r²SCAN-D4": 65.4, "LC-ωPBE-D3(BJ)": 88.1, "CCSD(T)": 73.1, "ωB97M-V in C-PCM": 54.0}, {"member": "Si(SiH₃)(OH)₂–SiH₃", "note": "Associative. Its zero leaves out the coming together of F⁻ and NH₄⁺ from a dilute bath, whose free energy is −6 kJ/mol by ωB97M-V at 1 mol/L, from three waters round each.", "ωB97M-V": 52.3, "PBE0-D3(BJ)": 56.3, "r²SCAN-D4": 55.5, "LC-ωPBE-D3(BJ)": 77.1, "ωB97M-V in C-PCM": 43.2}, {"member": "Si(SiH₃)₂(OH)–SiH₃", "note": "Associative. Its zero leaves out the coming together of F⁻ and NH₄⁺ from a dilute bath, whose free energy is −6 kJ/mol by ωB97M-V at 1 mol/L, from three waters round each.", "ωB97M-V": 75.6, "PBE0-D3(BJ)": 79.3, "r²SCAN-D4": 80.3, "LC-ωPBE-D3(BJ)": 101.1, "ωB97M-V in C-PCM": 68.2}, {"member": "Si(SiH₃)₃–SiH₃", "note": "Direct. Its zero leaves out the coming together of F⁻ and NH₄⁺ from a dilute bath, whose free energy is −6 kJ/mol by ωB97M-V at 1 mol/L, from three waters round each.", "ωB97M-V": 143.2, "PBE0-D3(BJ)": 153.3, "r²SCAN-D4": 152.9, "LC-ωPBE-D3(BJ)": 169.2, "ωB97M-V in C-PCM": 140.5}], "agreement": {"margin": 4.0, "all methods": {"on_each_member's_sign": {"agree": 4, "disagree": 0}, "on_each_pair's_order": {"agree": 6, "disagree": 0}}, "PBE0-D3(BJ) against ωB97M-V": {"on_each_member's_sign": {"agree": 4, "disagree": 0}, "on_each_pair's_order": {"agree": 6, "disagree": 0}, "mean_difference": 5.1, "mean_absolute_difference_as_percent_of_the_mean_size": 6.1, "mean_absolute_difference_in_changes_between_members_as_percent_of_their_mean_size": 8.0}, "r²SCAN-D4 against ωB97M-V": {"on_each_member's_sign": {"agree": 4, "disagree": 0}, "on_each_pair's_order": {"agree": 6, "disagree": 0}, "mean_difference": 4.85, "mean_absolute_difference_as_percent_of_the_mean_size": 5.8, "mean_absolute_difference_in_changes_between_members_as_percent_of_their_mean_size": 8.9}, "LC-ωPBE-D3(BJ) against ωB97M-V": {"on_each_member's_sign": {"agree": 4, "disagree": 0}, "on_each_pair's_order": {"agree": 6, "disagree": 0}, "mean_difference": 25.2, "mean_absolute_difference_as_percent_of_the_mean_size": 30.1, "mean_absolute_difference_in_changes_between_members_as_percent_of_their_mean_size": 1.8}, "ωB97M-V in C-PCM against ωB97M-V": {"on_each_member's_sign": {"agree": 4, "disagree": 0}, "on_each_pair's_order": {"agree": 6, "disagree": 0}, "mean_difference": -7.2, "mean_absolute_difference_as_percent_of_the_mean_size": 8.6, "mean_absolute_difference_in_changes_between_members_as_percent_of_their_mean_size": 7.9}}}, {"quantity": "the path's highest free energy above the separate reactants at 25 °C, in kJ/mol", "methods_and_checks": ["Each cluster is a free molecule, whose name gives the bond that breaks after a dash, or as atoms 1 and 2 of its SMILES, and one step's rate isn't a film's etch rate. The functionals' values are def2-TZVPD single points by PySCF 2.15.1, in SMD water unless another continuum is named, on B3LYP-D4's structures, which a learned potential proposed, and with B3LYP-D4's vibrations. Any CCSD(T) is Psi4 1.11's DLPNO, with MP2's correction to the basis limit and ωB97M-V's solvation. The separate reactants are the cluster alone, and the etchant with its waters, each at 1 mol/L but for water, which is pure. Every method's barrier is along the path whose top is the lowest found by ωB97M-V, though it may start from a minimum beside that path, and every method's highest free energy is on that same path, which needn't be the lowest by the other methods. These calculations missed their check against measurements. ωB97M-V's barriers are 13 kJ/mol (17%) off on average for molecules in water, and order 49 of 53 clearly different pairs rightly, but its differences are about as far off as the measured ones are large. Against films' etch rates it's 27 kJ/mol (30%) off for Si, Ge and their compounds, and 44 (54%) too low for metals' oxides. It orders only 24 of 35 clear pairs of films rightly, and wrongly makes nitride faster than silica in dilute HF, and Ge slower than Si in H₂O₂.", "The etchant's parts start together, and the cost of bringing them together from a dilute bath is left out."], "members": [{"member": "Si(OH)₃–SiH₃", "ωB97M-V": 63.6, "PBE0-D3(BJ)": 66.2, "r²SCAN-D4": 65.4, "LC-ωPBE-D3(BJ)": 88.1, "CCSD(T)": 73.1, "ωB97M-V in C-PCM": 54.0}, {"member": "Si(SiH₃)(OH)₂–SiH₃", "ωB97M-V": 52.3, "PBE0-D3(BJ)": 56.3, "r²SCAN-D4": 55.5, "LC-ωPBE-D3(BJ)": 77.1, "ωB97M-V in C-PCM": 43.2}, {"member": "Si(SiH₃)₂(OH)–SiH₃", "ωB97M-V": 75.6, "PBE0-D3(BJ)": 79.3, "r²SCAN-D4": 80.3, "LC-ωPBE-D3(BJ)": 101.1, "ωB97M-V in C-PCM": 68.2}, {"member": "Si(SiH₃)₃–SiH₃", "ωB97M-V": 143.2, "PBE0-D3(BJ)": 153.3, "r²SCAN-D4": 152.9, "LC-ωPBE-D3(BJ)": 169.2, "ωB97M-V in C-PCM": 140.5}], "agreement": {"margin": 4.0, "all methods": {"on_each_member's_sign": {"agree": 4, "disagree": 0}, "on_each_pair's_order": {"agree": 6, "disagree": 0}}, "PBE0-D3(BJ) against ωB97M-V": {"on_each_member's_sign": {"agree": 4, "disagree": 0}, "on_each_pair's_order": {"agree": 6, "disagree": 0}, "mean_difference": 5.1, "mean_absolute_difference_as_percent_of_the_mean_size": 6.1, "mean_absolute_difference_in_changes_between_members_as_percent_of_their_mean_size": 8.0}, "r²SCAN-D4 against ωB97M-V": {"on_each_member's_sign": {"agree": 4, "disagree": 0}, "on_each_pair's_order": {"agree": 6, "disagree": 0}, "mean_difference": 4.85, "mean_absolute_difference_as_percent_of_the_mean_size": 5.8, "mean_absolute_difference_in_changes_between_members_as_percent_of_their_mean_size": 8.9}, "LC-ωPBE-D3(BJ) against ωB97M-V": {"on_each_member's_sign": {"agree": 4, "disagree": 0}, "on_each_pair's_order": {"agree": 6, "disagree": 0}, "mean_difference": 25.2, "mean_absolute_difference_as_percent_of_the_mean_size": 30.1, "mean_absolute_difference_in_changes_between_members_as_percent_of_their_mean_size": 1.8}, "ωB97M-V in C-PCM against ωB97M-V": {"on_each_member's_sign": {"agree": 4, "disagree": 0}, "on_each_pair's_order": {"agree": 6, "disagree": 0}, "mean_difference": -7.2, "mean_absolute_difference_as_percent_of_the_mean_size": 8.6, "mean_absolute_difference_in_changes_between_members_as_percent_of_their_mean_size": 7.9}}}]}